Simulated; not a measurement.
{"formula": "Hg2ReF6", "space_group": "Cmmm", "property": "magnetic ground state among collinear orders", "method": {"name": "r²SCAN+rVV10", "program": "dft", "known_error": "On oxides and halides that come out as metals without a U in our tests, it told rightly whether a magnet has a net moment or is an antiferromagnet in 25 of 44, and gave moments to 32 of 38 that have no magnetic order. Its competing phases and elements may have used any of our builds. Put on one zero, their energies agreed within 0.13 meV per atom in nine of ten, but about one magnetic run in fifty ended in another state."}, "notes": ["The moments are spins alone, and a site's is that within a sphere whose radius is about 0.4 of its atom's shortest bond. That holds only a third to three quarters of a 4d or 5d ion's spin.", "A label such as F1 counts that element's sites, in the structure's order.", "The values with spin–orbit coupling rest on a further run, with no atom moved and the spins started along c. All the others leave it out.", "Without a U, r²SCAN+rVV10 can turn an insulating oxide or halide with moments into a metal.", "The magnetic orders were compared without spin–orbit coupling, which is strong on Re, and can change which is lowest.", "r²SCAN+rVV10 can give a metal moments that are too large, or that the real one lacks, and can choose the wrong order."], "caution": "Some of these results are doubtful; see the notes after them.", "values": {"magnetic_order": "antiferromagnetic", "kind_of_order_is_decided_in_this_method": false, "net_moment_μB_per_formula_unit": 0.0, "site_moments_μB": {"Re": [0.91, -0.91], "F1": [0.05, -0.05], "F2": [0.06, -0.06]}, "with_spin_orbit": {"sizes_of_spin_moments_μB": {"Re": 0.88}}, "without_it_on_the_same_k_points": {"sizes_of_spin_moments_μB": {"Re": 0.91}}, "list_of_orders": [{"order": "spins opposed in 2/3 of the Re–Re pairs at 5.34 Å and none at 5.84 Å", "energy_meV_per_magnetic_atom": -1.5}, {"order": "the ground state's order (spins opposed in 2/3 of the Re–Re pairs at 5.34 Å and all at 5.84 Å)", "energy_meV_per_magnetic_atom": -1.4}, {"order": "spins opposed in 2/3 of the Re–Re pairs at 5.34 Å and half at 5.84 Å", "energy_meV_per_magnetic_atom": -0.6}, {"order": "parallel spins", "energy_meV_per_magnetic_atom": 0}]}, "structure": {"cell": {"a": 5.326, "b": 9.367, "c": 5.797}, "sites": [["Hg", "4i", 0, 0.2211, 0], ["Re", "2c", 0.5, 0, 0.5], ["F", "4j", 0, 0.2987, 0.5], ["F", "8o", 0.2489, 0, 0.2681]], "relaxed_in": "r²SCAN+rVV10", "starting_structure": "a guess, made by putting other elements into another crystal's structure, and relaxing or resizing it with learned potentials"}, "ground_state": {"method": "r²SCAN+rVV10", "program": "dft", "energy_above_hull_meV_per_atom": 8}, "notes_on_the_results": {"notes": ["By their coarse meshes of k-points, the list's energies can be several meV off.", "The crystal lies 8 meV per atom above another structure of this formula, one from our own calculations in space group C2/m.", "The magnetic order is undecided, since the lowest states are too close to rank with confidence. One of them has a net moment of 2.0 μB per formula unit, and the values are for another. Spins are opposed in all of the Re–Re pairs at 5.33 Å and in half at 5.39 Å. The spins form alternating (111) layers, 3.6 Å apart.", "This is the lowest state found from 12 collinear starts. The list's distances and energies, per Re, are from rougher runs with fewer k-points, on the structure relaxed from parallel spins. With the two compared states relaxed and with the full k-points, this state lies 3.2 meV per Re below parallel spins. The list leaves out further states, from +1.3 up.", "In its magnetic order, a distortion strains the crystal by up to 0.9% and shifts atoms by up to 0.01 Å, which is averaged out in the structure that is given."]}}